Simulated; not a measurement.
{"formula": "Rb2SiS4", "space_group": "C2/m", "property": "orbital make-up of the electronic states", "method": {"name": "r²SCAN+rVV10, with Löwdin's projections of the states", "program": "our DFT code", "known_error": "In our tests on 61 crystals, our DFT code and VASP agreed within 0.05 eV on a centre and 1 point on a share nine times in ten, but another choice of orbitals often changes a share by 10 to 60% of itself, and typically moves a centre by 0.1 eV, or by 0.3 for an early metal's d and 0.7 for a metal's p."}, "notes": ["Our DFT code projects the states on free atoms' orbitals, made orthogonal by Löwdin's method, and our own script averages over energy, so counts and shares are approximate.", "A shell's centre is the mean energy of the middle 80% of its filled states, over all its element's atoms, and its marks are the means around their 10% and 90% points. Its count includes its share of the bonds, so a formally empty shell has one too.", "Energies are from the valence-band top, and states are counted down to −17 eV. A shell may have gaps between its marks, so its centre is a mean and needn't be a level. Weight in a distant band can pull a mark far out, and the centre too.", "The shares of the highest filled and the lowest empty state are means over any states that are degenerate with them. Those within 0.3 eV can differ, since a flatter band nearby can outweigh that state.", "The rest of the states lies in shells that aren't named, such as most elements' outer s, or in no orbital, as between the atoms. Most metals' empty p shells aren't projected on, so their neighbours' counts and shares take in part of that weight.", "These states are calculated without spin–orbit coupling, which would split Rb 4p.", "The remaining notes are on the crystal's structure and ground state.", "The gap in r²SCAN+rVV10 is typically 20 to 30% too narrow, by our tests."], "values": {"filled_shells": {"Rb 4p": {"electrons_per_atom": 6.0, "centre_eV": -9.97, "lower_mark_eV": -10.1, "upper_mark_eV": -9.8}, "Si 3p": {"electrons_per_atom": 2.2, "centre_eV": null, "lower_mark_eV": null, "upper_mark_eV": -2.0}, "S 3p": {"electrons_per_atom": 4.7, "centre_eV": -2.09, "lower_mark_eV": -5.8, "upper_mark_eV": -0.4}}, "shares_within_0.3_eV_of_the_valence_band_top_percent": {"S 3p": 96, "Si 3p": 1, "the rest": 3}, "shares_within_0.3_eV_of_the_conduction_band_bottom_percent": {"S 3p": 72, "Si 3p": 4, "the rest": 24}, "shares_of_the_highest_filled_state_percent": {"S 3p": 96, "the rest": 4}, "shares_of_the_lowest_empty_state_percent": {"S 3p": 65, "Si 3p": 4, "the rest": 31}}, "structure": {"cell": {"a": 14.055, "b": 7.068, "c": 9.361, "beta": 122.52}, "sites": [["Rb", "4i", 0.0861, 0, 0.3494], ["Rb", "4i", 0.3383, 0, 0.2106], ["Si", "4i", 0.3416, 0, 0.793], ["S", "4i", 0.1829, 0, 0.7568], ["S", "4i", 0.3741, 0, 0.6035], ["S", "8j", 0.085, 0.2562, 0.0374]], "relaxed_in": "r²SCAN+rVV10", "starting_structure": "a guess, made by putting other elements into another crystal's structure, and relaxing or resizing it with learned potentials"}, "ground_state": {"method": "r²SCAN+rVV10", "program": "our DFT code", "energy_above_hull_meV_per_atom": 0, "magnetic_order": "none"}, "notes_on_the_results": {"notes": ["Part of Si 3p lies far down, among the s bands, which pull its lower mark down to −12.6 eV, and can pull its centre too, which comes out at −6.40 eV, so neither is given as a value.", "The highest energy at which Rb 4p holds most of the states is −9.77 eV, and the next band begins 2.55 eV above that."]}, "run_times": {"this_property": ["Our DFT code, r²SCAN+rVV10 single point with density of states (14 atoms, 5×5×5 k-mesh, 10×10×10 k-mesh for the density of states): 1.8 min on 16 vCPUs (Intel Xeon)."]}}